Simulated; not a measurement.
{"material": "Cmcm ScSi(010) on P-4m2 InGaAs₂(100) [zincblende (110)]", "family": "metals on semiconductors and insulators", "design": {"substrate": "InGaAs2", "film": "ScSi", "fit": 1}, "method": "One abrupt interface between two stoichiometric slabs in vacuum, at 0 K, with the film strained to the substrate. Indices are on the axes of each space group's standard setting. Each crystal was relaxed beforehand in r²SCAN+rVV10 in VASP. The learned potential PET-MAD ranked its faces and endings, and with D3 chose the arrangement, and but for magnetic metals and some other magnets set the film's thinning and inner displacements and each slab's far face, which DFT holds as they are. r²SCAN+rVV10 in our DFT code (PAW, 480 eV, dipole correction) relaxed up to 6 Å on each side of the interface, and the same atoms of each slab alone, for up to three pairs of endings. The values are those of the pair with the highest work of separation less the cost of its two cuts, which is the potential's less what the bare slabs gain in DFT. Band edges are those of the unstrained bulk crystals in HSE06, plus any spin–orbit shift from r²SCAN in VASP, lined up by the atoms' potentials in each slab's middle, and followed to the interface along any field there.", "check_against_measurements": {"summary": "The barriers were compared with published measurements on 249 pairs, whatever face was measured and with a pair's two barriers related by its measured gap, and were 0.45 eV off for electrons and 0.53 for holes (root mean square), with the largest misses on wide gaps. Their differences between two substrates under one metal beat predicting none, though for electrons only narrowly without the gaps of over 5 eV, but those between two metals on one substrate didn't: they were 0.44 eV off against 0.38, though 70% of those measured at 0.2 eV or more had the right sign. The works were compared with those of 62 pairs, mostly from liquid drops on ceramics or glass and then raised by 28% (the median by which the solid metals' calculated surface energies exceed their liquids' measured surface tensions), and were 0.76 J/m² too high on average, most of all on nitrides, SiC and diamond, and their differences were worse than predicting none (1.04 against 0.54 J/m²). The dipole is unchecked. Where two metals' barriers were calculated to differ by 0.65 eV or more, the measured difference was typically a third of that, so a ranking of metals is the calculation's, and may not hold in real contacts. The 25 electron barriers that were calculated at 0.6 eV or less, with 1.5 eV or more for holes, were 0.5 eV too low on average. About a fifth of the library was added after this comparison: most of its magnets, ordered alloys and semimetals, every crystal of over 24 atoms, and those with Pr, Nd or a noble gas. Eleven electron barriers with those metals, seven of them Cr's, were then 0.77 eV off, or 0.43 without Cr on BN, which was 2.2 eV too low. Three more were stopped unfinished.", "properties": {"electron barrier": {"bar": "missed, with an error in a change of substrate of 0.63 eV, against a bar of 0.40 and 1.31 for predicting no change", "least_change_taken_as_resolved": "0.65 eV"}, "hole barrier": {"bar": "missed, with an error in a change of substrate of 0.80 eV, against a bar of 0.40 and 1.71 for predicting no change", "least_change_taken_as_resolved": "0.8 eV"}}, "failed": {"a barrier's change between two metals on one substrate": "an error of 0.44 eV, against a bar of 0.40 and 0.38 for predicting no change", "work of separation": "an error in a change of 1.04 J/m², against a bar of 0.45 and 0.54 for predicting no change"}}, "known_limit": "Against measurements of liquid metals on crystals with a gap, this method's works of separation did worse than predicting no change. They are those of ideal, clean faces, and can be many times the measured ones, above all on diamond, SiC and nitrides.", "warnings": ["Under this face, InGaAs₂'s ordered cell has planes with unlike shares of In and Ga, where a random alloy's are alike. So its bare levels and the values belong to this ordering and ending, and needn't be the alloy's.", "InGaAs₂ is a small ordered cell, which stands for a crystal whose mixed atoms are usually disordered. Its gap and band edges may differ from a random one's by a few tenths of an eV.", "Nothing tests how far the two crystals would react in time, or whether this interface could be grown. Other faces, endings or oxygen contents can give very different values."], "caution": "Some of these results are doubtful; see the notes after them.", "substrate": {"formula": "InGaAs2", "space_group": "P-4m2", "lattice_lengths_A": [4.129, 4.129, 5.929], "face": "(100)", "cells_in_the_ending": 1, "outer_planes_before_relaxing": "InAs, GaAs at 2.1 Å", "on_the_relaxed_bare_face": "each element's outermost atom lies at a depth of 0.0 Å for As, 0.6 Å for In and 2.2 Å for Ga", "hse06_gap_eV": 0.56, "r2scan_rvv10_gap_without_spin_orbit_coupling_eV": 0.33, "spin_orbit_coupling_included": true, "bare_ionisation_energy_eV": 4.96, "bare_electron_affinity_eV": 4.4}, "film": {"formula": "ScSi", "space_group": "Cmcm", "lattice_lengths_A": [3.986, 9.885, 3.663], "face": "(010)", "cells_in_the_ending": 1, "outer_planes_before_relaxing": "Sc, Si at 0.6 Å, Si at 2.2 Å, Sc at 2.8 Å", "on_the_relaxed_bare_face": "each element's outermost atom lies at a depth of 0.0 Å for Sc and 0.4 Å for Si", "note": "The lattice lengths are the unstrained crystal's, and the bare levels the strained film's.", "bare_work_function_eV": 2.7}, "fit": "5 cells of ScSi(010) on 3 of InGaAs₂(100), with [100] along [010], in 73.4 Å² and 132 atoms; the film is strained by +3.6% and −2.9% in the plane and −0.1% along its normal", "values": {"electron_barrier_eV": -0.04, "hole_barrier_eV": 0.6, "work_of_separation_J_per_m2": 1.4, "shortest_distance_across_A": 2.59, "interface_dipole_eV": -1.66}, "standard_errors": {"electron_barrier_eV": 0.2, "hole_barrier_eV": 0.2, "interface_dipole_eV": 0.2}, "definitions": {"electron_barrier_eV": "The substrate's conduction edge less the Fermi level.", "hole_barrier_eV": "The Fermi level less the substrate's valence edge.", "work_of_separation_J_per_m2": "The energy to part the interface into two relaxed slabs, with the film still strained.", "shortest_distance_across_A": "The shortest distance between an atom of the substrate and one of the film.", "interface_dipole_eV": "How far joining raises the film's levels against the substrate's, from where a common vacuum level puts them.", "standard_errors": "Rough allowances for tied endings, a field in a slab, charge in r²SCAN's bands or a semimetal's gap on the k-mesh. They aren't statistical, and leave out the method's own error."}, "search": ["the learned potential PET-MAD, with D3's dispersion, relaxed 32 placings of 2 pairs of endings, and has a work of separation of 1.56 J/m² for this one", "InGaAs₂ ends, before relaxing and in one cell of its face, in InAs, GaAs at 2.1 Å", "ScSi ends, before relaxing and in one cell of its face, in Sc, Si at 0.6 Å, Si at 2.2 Å, Sc at 2.8 Å", "InGaAs₂'s indices are on its ordered cell's axes, and its (100) is the (110) face of its parent zincblende"], "other_endings": ["in the same DFT with InGaAs₂ ending in GaAs, InAs at 2.1 Å, which ranks 0.07 J/m² behind: electron barrier 0.06 eV, hole barrier 0.50 eV, dipole −1.98 eV and work of separation 1.33 J/m², with a bare ionisation energy of 5.18 eV for InGaAs₂ and Sc–As nearest across (its joined cell's furthest atom, of As, moved 0.59 Å; less sure, for charge in r²SCAN's own bands)"], "bonding": "shortest distance across 2.59 Å (Sc–As, the film's atom first); contacts within 1.17 times their covalent radii and 0.7 Å of both atoms' shortest: Sc–As 6.8 per nm² at 2.59–3.37 Å, Si–In 1.4 per nm² at 2.85 Å, Sc–In 5.4 per nm² at 3.12–3.13 Å", "structure": {"cell_A": [[4.129, 0.0, 0.0], [0.0, 17.787, 0.0], [0.0, 0.0, 51.2]], "symbols": "Ga As In As Ga As In As Ga As In As Ga As In As Ga As In As Ga As In As Ga As In As Ga As In As Ga As In As Ga As In As Ga As In As Ga As In As Ga As In As Ga As In As Ga As In As Ga As In As Ga As In As Ga As In As Sc Si Si Sc Sc Si Si Sc Sc Si Si Sc Sc Si Si Sc Sc Si Si Sc Sc Si Si Sc Sc Si Si Sc Sc Si Si Sc Sc Si Si Sc Sc Si Si Sc Sc Si Si Sc Sc Si Si Sc Sc Si Si Sc Sc Si Si Sc Sc Si Si Sc", "substrate_atoms": 72, "positions_from_the_learned_potential_A": [[2.06, 2.57, 7.48], [4.12, 1.47, 6.71], [0.0, 0.03, 8.94], [2.06, 4.35, 9.14], [2.07, 2.94, 11.18], [0.0, 1.56, 11.11], [0.0, 0.0, 13.21], [2.06, 4.33, 13.21], [2.06, 2.96, 15.28], [0.0, 1.6, 15.28], [0.0, 0.0, 17.34], [2.06, 4.33, 17.34], [2.06, 2.96, 19.41], [0.0, 1.6, 19.41], [0.0, 0.0, 21.47], [2.06, 4.33, 21.47], [2.06, 2.96, 23.54], [0.0, 1.6, 23.54], [4.13, 0.06, 25.64], [2.06, 4.34, 25.62], [2.06, 2.99, 27.66], [4.13, 1.6, 27.8], [4.12, 17.65, 29.79], [2.05, 4.16, 29.83], [2.06, 8.5, 7.48], [4.12, 7.4, 6.71], [0.0, 5.96, 8.94], [2.06, 10.27, 9.14], [2.07, 8.87, 11.18], [0.0, 7.49, 11.11], [0.0, 5.93, 13.21], [2.06, 10.26, 13.21], [2.06, 8.89, 15.28], [0.0, 7.53, 15.28], [0.0, 5.93, 17.34], [2.06, 10.26, 17.34], [2.06, 8.89, 19.41], [0.0, 7.53, 19.41], [0.0, 5.93, 21.47], [2.06, 10.26, 21.47], [2.06, 8.89, 23.54], [0.0, 7.53, 23.54], [4.12, 5.97, 25.65], [2.06, 10.24, 25.58], [2.06, 8.96, 27.67], [4.12, 7.56, 27.77], [4.12, 5.91, 29.82], [2.06, 10.36, 29.69], [2.06, 14.43, 7.48], [4.12, 13.33, 6.71], [0.0, 11.89, 8.94], [2.06, 16.2, 9.14], [2.07, 14.8, 11.18], [0.0, 13.42, 11.11], [0.0, 11.86, 13.21], [2.06, 16.19, 13.21], [2.06, 14.82, 15.28], [0.0, 13.46, 15.28], [0.0, 11.86, 17.34], [2.06, 16.19, 17.34], [2.06, 14.82, 19.41], [0.0, 13.46, 19.41], [0.0, 11.86, 21.47], [2.06, 16.19, 21.47], [2.06, 14.82, 23.54], [0.0, 13.46, 23.54], [4.12, 11.83, 25.58], [2.06, 16.27, 25.52], [2.06, 14.79, 27.43], [4.13, 13.48, 27.59], [4.13, 12.04, 29.81], [2.06, 15.96, 29.58], [2.05, 3.96, 44.49], [4.12, 5.74, 44.1], [4.12, 3.96, 42.48], [2.05, 5.74, 41.9], [4.12, 3.96, 39.72], [2.05, 5.74, 39.17], [2.05, 3.96, 37.55], [4.12, 5.74, 37.0], [2.05, 3.94, 34.82], [4.12, 5.75, 34.26], [4.12, 3.93, 32.75], [2.06, 5.65, 32.12], [2.05, 7.52, 44.49], [4.12, 9.3, 44.1], [4.12, 7.52, 42.48], [2.05, 9.3, 41.9], [4.12, 7.52, 39.72], [2.05, 9.3, 39.17], [2.05, 7.52, 37.55], [4.12, 9.3, 37.0], [2.06, 7.5, 34.79], [4.12, 9.27, 34.29], [4.12, 7.48, 32.59], [2.06, 9.25, 32.09], [2.05, 11.08, 44.49], [4.12, 12.86, 44.1], [4.12, 11.08, 42.48], [2.05, 12.85, 41.9], [4.12, 11.08, 39.72], [2.05, 12.86, 39.17], [2.05, 11.08, 37.55], [4.12, 12.86, 37.0], [2.05, 11.06, 34.79], [4.12, 12.85, 34.25], [4.12, 11.05, 32.7], [2.05, 12.83, 32.01], [2.05, 14.64, 44.49], [4.12, 16.42, 44.1], [4.12, 14.63, 42.48], [2.05, 16.41, 41.9], [4.12, 14.63, 39.72], [2.05, 16.41, 39.17], [2.05, 14.63, 37.55], [4.12, 16.41, 37.0], [2.06, 14.63, 34.8], [4.12, 16.41, 34.24], [4.12, 14.62, 32.67], [2.06, 16.38, 32.11], [2.05, 0.41, 44.49], [4.12, 2.19, 44.1], [4.12, 0.41, 42.48], [2.05, 2.18, 41.9], [4.12, 0.4, 39.72], [2.05, 2.18, 39.17], [2.05, 0.41, 37.55], [4.12, 2.18, 37.0], [2.06, 0.4, 34.78], [4.12, 2.17, 34.29], [4.12, 0.44, 32.6], [2.06, 2.29, 32.02]], "relaxed_positions_A": [[2.06, 2.57, 7.48], [4.12, 1.47, 6.71], [0.0, 0.03, 8.94], [2.06, 4.35, 9.14], [2.07, 2.94, 11.18], [0.0, 1.56, 11.11], [0.0, 0.0, 13.21], [2.06, 4.33, 13.21], [2.06, 2.96, 15.28], [0.0, 1.6, 15.28], [0.0, 0.0, 17.34], [2.06, 4.33, 17.34], [2.06, 2.96, 19.41], [0.0, 1.6, 19.41], [0.0, 0.0, 21.47], [2.06, 4.33, 21.47], [2.06, 2.96, 23.54], [0.0, 1.6, 23.54], [4.13, 0.06, 25.65], [2.06, 4.35, 25.6], [2.06, 2.98, 27.64], [4.13, 1.6, 27.79], [4.12, 17.68, 29.84], [2.06, 4.15, 29.81], [2.06, 8.5, 7.48], [4.12, 7.4, 6.71], [0.0, 5.96, 8.94], [2.06, 10.27, 9.14], [2.07, 8.87, 11.18], [0.0, 7.49, 11.11], [0.0, 5.93, 13.21], [2.06, 10.26, 13.21], [2.06, 8.89, 15.28], [0.0, 7.53, 15.28], [0.0, 5.93, 17.34], [2.06, 10.26, 17.34], [2.06, 8.89, 19.41], [0.0, 7.53, 19.41], [0.0, 5.93, 21.47], [2.06, 10.26, 21.47], [2.06, 8.89, 23.54], [0.0, 7.53, 23.54], [4.13, 5.98, 25.67], [2.06, 10.25, 25.58], [2.06, 8.95, 27.66], [4.12, 7.55, 27.79], [4.12, 5.86, 29.83], [2.06, 10.37, 29.68], [2.06, 14.43, 7.48], [4.12, 13.33, 6.71], [0.0, 11.89, 8.94], [2.06, 16.2, 9.14], [2.07, 14.8, 11.18], [0.0, 13.42, 11.11], [0.0, 11.86, 13.21], [2.06, 16.19, 13.21], [2.06, 14.82, 15.28], [0.0, 13.46, 15.28], [0.0, 11.86, 17.34], [2.06, 16.19, 17.34], [2.06, 14.82, 19.41], [0.0, 13.46, 19.41], [0.0, 11.86, 21.47], [2.06, 16.19, 21.47], [2.06, 14.82, 23.54], [0.0, 13.46, 23.54], [4.13, 11.85, 25.61], [2.06, 16.27, 25.51], [2.06, 14.84, 27.45], [4.13, 13.51, 27.62], [4.12, 12.0, 29.8], [2.06, 16.04, 29.57], [2.06, 3.94, 44.53], [4.12, 5.72, 44.14], [4.12, 3.94, 42.52], [2.06, 5.71, 41.94], [4.12, 3.94, 39.76], [2.06, 5.72, 39.21], [2.06, 3.94, 37.59], [4.12, 5.72, 37.04], [2.06, 3.93, 34.85], [4.12, 5.73, 34.28], [4.12, 3.92, 32.74], [2.06, 5.62, 32.16], [2.06, 7.5, 44.53], [4.12, 9.28, 44.14], [4.12, 7.5, 42.52], [2.06, 9.27, 41.94], [4.12, 7.49, 39.76], [2.06, 9.27, 39.21], [2.06, 7.49, 37.59], [4.12, 9.27, 37.04], [2.06, 7.48, 34.81], [4.12, 9.25, 34.32], [4.12, 7.49, 32.59], [2.06, 9.26, 32.13], [2.06, 11.05, 44.53], [4.12, 12.83, 44.14], [4.12, 11.05, 42.52], [2.06, 12.83, 41.94], [4.12, 11.05, 39.76], [2.06, 12.83, 39.21], [2.06, 11.05, 37.59], [4.12, 12.83, 37.04], [2.06, 11.03, 34.82], [4.12, 12.82, 34.26], [4.12, 11.0, 32.72], [2.06, 12.79, 32.02], [2.06, 14.61, 44.53], [4.12, 16.39, 44.14], [4.12, 14.61, 42.52], [2.06, 16.39, 41.94], [4.12, 14.61, 39.76], [2.06, 16.39, 39.21], [2.06, 14.61, 37.59], [4.12, 16.39, 37.04], [2.06, 14.6, 34.82], [4.12, 16.36, 34.27], [4.12, 14.6, 32.66], [2.06, 16.36, 32.15], [2.06, 0.38, 44.53], [4.12, 2.16, 44.14], [4.12, 0.38, 42.52], [2.06, 2.16, 41.94], [4.12, 0.38, 39.76], [2.06, 2.16, 39.21], [2.06, 0.38, 37.59], [4.12, 2.16, 37.04], [2.06, 0.38, 34.79], [4.12, 2.16, 34.31], [4.12, 0.41, 32.64], [2.06, 2.28, 32.06]], "largest_force_eV_per_A": 0.017}, "notes_on_the_results": {"warnings": ["The Fermi level has reached r²SCAN's own conduction band, whose carriers hold it back, so the barriers are less sure. The edges are read just behind the relaxed atoms.", "A negative barrier's size isn't reliable, since the edges were corrected after the charge had settled, and the k-mesh misses the band's extremum. It means that there is little or no barrier, and that the other is about the gap."]}, "run_times": ["structure search with the learned potential PET-MAD and D3 (132 atoms): 191 s on 16 vCPUs (AMD EPYC).", "r²SCAN+rVV10 potentials and edges of a bulk crystal in our DFT code (4 atoms): 6 s on 16 vCPUs (AMD EPYC).", "HSE06 band edges of a bulk crystal in our DFT code (4 atoms): 7 s on 16 vCPUs (AMD EPYC).", "r²SCAN+rVV10 relaxation of a slab in our DFT code, 5 runs (60 to 132 atoms): 54 to 960 s each on 16 vCPUs (AMD EPYC, Intel Xeon).", "r²SCAN+rVV10 single point of a slab in our DFT code, 5 runs (60 to 132 atoms): 52 to 518 s each on 16 vCPUs (Intel Xeon)."]}